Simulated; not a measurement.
{"material": "P-3m1 SnS₂(0001) on R-3m Al₄C₃(0001)", "family": "junctions of semiconductors and insulators", "design": {"substrate": "Al4C3", "film": "SnS2", "fit": 1}, "method": "One abrupt interface between two stoichiometric slabs in vacuum, at 0 K, with the film strained to the substrate. Indices are on the axes of each space group's standard setting. Each crystal was relaxed beforehand in r²SCAN+rVV10 in VASP. The learned potential PET-MAD ranked its faces and endings, and with D3 chose the arrangement, and but for magnetic metals and some other magnets set the film's thinning and inner displacements and each slab's far face, which DFT holds as they are. r²SCAN+rVV10 in our DFT code (PAW, 480 eV, dipole correction) relaxed up to 6 Å on each side of the interface, and the same atoms of each slab alone, for up to three pairs of endings. The values are those of the pair with the highest work of separation less the cost of its two cuts, which is the potential's less what the bare slabs gain in DFT. Band edges are those of the unstrained bulk crystals in HSE06, plus any spin–orbit shift from r²SCAN in VASP, lined up by the atoms' potentials in each slab's middle, and followed to the interface along any field there.", "check_against_measurements": {"summary": "The valence offsets were compared with published measurements on 103 pairs, whatever face was measured, and the conduction offsets on 40, many of them derived from measured gaps. They were 0.91 and 0.93 eV off (root mean square). Half of the valence offsets were within 0.38 eV, but 19 missed by over 1 eV, and the worst by 3.9 eV. Sorted afterwards, those with a face that is said to be made neutral by a partly filled plane, or with a warning of a field, did no better than predicting no change, and those with a gap of over 6 eV were about 1.2 eV off. The work and the dipole are unchecked. About a fifth of the library was added after this comparison: most of its magnets, ordered alloys and semimetals, every crystal of over 24 atoms, and those with Pr, Nd or a noble gas.", "properties": {"valence offset": {"bar": "missed, with a mean error in a change of 0.92 eV, against a bar of 0.35 and 1.76 for predicting no change", "least_change_taken_as_resolved": "0.95 eV"}, "conduction offset": {"bar": "missed, with a mean error in a change of 0.70 eV, against a bar of 0.35 and 1.42 for predicting no change", "least_change_taken_as_resolved": "0.95 eV"}}}, "known_limit": "Our DFT code often warns that a k-mesh, which is shifted off Γ, lacks the crystal's symmetry. For 107 bulk crystals with that warning, the HSE06 gaps were within 0.1 eV of VASP's. Its effect on the slabs is untested.", "warnings": ["Nothing tests how far the two crystals would react in time, or whether this interface could be grown. Other faces, endings or oxygen contents can give very different values."], "caution": "Some of these results are doubtful; see the notes after them.", "substrate": {"formula": "Al4C3", "space_group": "R-3m", "lattice_lengths_A": [3.33, 3.33, 24.898], "face": "(0001)", "cells_in_the_ending": 1, "outer_planes_before_relaxing": "Al, C at 0.3 Å, Al at 2.2 Å", "on_the_relaxed_bare_face": "each element's outermost atom lies at a depth of 0.0 Å for Al and 0.2 Å for C", "hse06_gap_eV": 2.14, "r2scan_rvv10_gap_without_spin_orbit_coupling_eV": 1.67, "spin_orbit_coupling_included": false, "bare_ionisation_energy_eV": 4.65, "bare_electron_affinity_eV": 2.51}, "film": {"formula": "SnS2", "space_group": "P-3m1", "lattice_lengths_A": [3.664, 3.664, 5.928], "face": "(0001)", "cells_in_the_ending": 1, "outer_planes_before_relaxing": "S, Sn at 1.5 Å, S at 2.9 Å", "on_the_relaxed_bare_face": "each element's outermost atom lies at a depth of 0.0 Å for S and 1.4 Å for Sn", "note": "The lattice lengths are the unstrained crystal's, and the bare levels the strained film's.", "hse06_gap_eV": 2.28, "r2scan_rvv10_gap_without_spin_orbit_coupling_eV": 1.69, "spin_orbit_coupling_included": true, "bare_ionisation_energy_eV": 7.44, "bare_electron_affinity_eV": 5.15}, "fit": "3 cells of SnS₂(0001) on 4 of Al₄C₃(0001), with [01-10] along [1-210], in 38.4 Å² and 120 atoms; the film is strained by +5.0% and +5.0% in the plane and −4.7% along its normal", "values": {"valence_offset_eV": -1.22, "conduction_offset_eV": -1.08, "work_of_separation_J_per_m2": 0.47, "shortest_distance_across_A": 2.59, "interface_dipole_eV": 1.56, "alignment": "staggered (type II), with the lower conduction edge in SnS₂ and the higher valence edge in Al₄C₃"}, "standard_errors": {}, "definitions": {"valence_offset_eV": "The film's valence edge less the substrate's.", "conduction_offset_eV": "The film's conduction edge less the substrate's.", "work_of_separation_J_per_m2": "The energy to part the interface into two relaxed slabs, with the film still strained.", "shortest_distance_across_A": "The shortest distance between an atom of the substrate and one of the film.", "interface_dipole_eV": "How far joining raises the film's levels against the substrate's, from where a common vacuum level puts them."}, "search": ["the learned potential PET-MAD, with D3's dispersion, relaxed 32 placings, and has a work of separation of 0.52 J/m² for this one", "Al₄C₃ ends, before relaxing and in one cell of its face, in Al, C at 0.3 Å, Al at 2.2 Å", "SnS₂ ends, before relaxing and in one cell of its face, in S, Sn at 1.5 Å, S at 2.9 Å"], "other_endings": [], "bonding": "shortest distance across 2.59 Å (S–Al, the film's atom first); contacts within 1.17 times their covalent radii and 0.7 Å of both atoms' shortest: S–Al 7.8 per nm² at 2.59–2.60 Å", "structure": {"cell_A": [[6.661, 0.0, 0.0], [-3.33, 5.768, 0.0], [0.0, 0.0, 60.48]], "symbols": "Al C Al C Al C Al Al C Al C Al C Al Al C Al C Al C Al Al C Al C Al C Al Al C Al C Al C Al Al C Al C Al C Al Al C Al C Al C Al Al C Al C Al C Al Al C Al C Al C Al Al C Al C Al C Al Al C Al C Al C Al Al C Al C Al C Al S Sn S S Sn S S Sn S S Sn S S Sn S S Sn S S Sn S S Sn S S Sn S S Sn S S Sn S S Sn S", "substrate_atoms": 84, "positions_from_the_learned_potential_A": [[-0.0, 1.92, 7.49], [3.33, 5.76, 7.72], [3.33, 5.76, 9.67], [-0.0, 1.92, 10.67], [1.67, 0.96, 11.65], [1.67, 0.96, 13.56], [-0.0, 1.92, 13.9], [1.67, 0.96, 15.72], [0.0, 1.92, 16.06], [0.0, 1.92, 17.97], [1.67, 0.96, 18.96], [1.67, 2.88, 19.95], [1.67, 2.88, 21.86], [1.67, 0.96, 22.2], [3.33, 0.0, 24.02], [1.67, 0.96, 24.36], [1.67, 0.96, 26.27], [-0.0, 0.0, 27.24], [0.02, 1.95, 28.26], [0.04, 1.94, 30.18], [5.01, 2.84, 30.55], [-1.67, 4.8, 7.49], [4.99, 2.88, 7.72], [5.0, 2.88, 9.67], [-1.67, 4.8, 10.67], [0.0, 3.84, 11.65], [-0.0, 3.85, 13.56], [-1.67, 4.81, 13.9], [-0.0, 3.85, 15.72], [-1.67, 4.81, 16.06], [-1.67, 4.81, 17.97], [-0.0, 3.85, 18.96], [-0.0, 5.77, 19.95], [-0.0, 5.77, 21.86], [-0.0, 3.85, 22.2], [1.67, 2.88, 24.02], [0.0, 3.85, 24.36], [-0.0, 3.85, 26.27], [-1.66, 2.88, 27.23], [-1.66, 4.78, 28.26], [-1.69, 4.77, 30.18], [-0.0, 0.01, 30.4], [3.33, 1.92, 7.49], [-0.0, 5.76, 7.72], [0.0, 5.76, 9.67], [3.33, 1.92, 10.67], [5.0, 0.96, 11.65], [5.0, 0.96, 13.56], [3.33, 1.92, 13.9], [5.0, 0.96, 15.72], [3.33, 1.92, 16.06], [3.33, 1.92, 17.97], [5.0, 0.96, 18.96], [5.0, 2.88, 19.95], [5.0, 2.88, 21.86], [5.0, 0.96, 22.2], [6.66, 0.0, 24.02], [5.0, 0.96, 24.36], [5.0, 0.97, 26.27], [3.32, 0.0, 27.23], [3.33, 1.93, 28.28], [3.33, 1.93, 30.2], [1.69, 2.93, 30.54], [1.66, 4.8, 7.49], [1.66, 2.88, 7.72], [1.67, 2.88, 9.67], [1.67, 4.8, 10.67], [3.33, 3.84, 11.65], [3.33, 3.85, 13.56], [1.67, 4.81, 13.9], [3.33, 3.85, 15.72], [1.67, 4.81, 16.06], [1.67, 4.81, 17.97], [3.33, 3.85, 18.96], [3.33, 5.77, 19.95], [3.33, 5.77, 21.86], [3.33, 3.85, 22.2], [5.0, 2.88, 24.02], [3.33, 3.85, 24.36], [3.33, 3.85, 26.27], [1.67, 2.89, 27.23], [1.64, 4.82, 28.26], [1.63, 4.85, 30.18], [3.28, 0.01, 30.54], [1.08, 1.96, 52.99], [3.3, 1.95, 51.6], [2.19, 0.03, 50.19], [1.08, 1.95, 47.33], [3.31, 1.95, 45.93], [2.2, 0.03, 44.53], [1.08, 1.95, 41.68], [3.31, 1.95, 40.28], [2.2, 0.03, 38.88], [1.06, 1.93, 36.05], [3.31, 1.95, 34.71], [2.31, 0.06, 33.23], [4.41, 3.88, 52.99], [-0.03, 3.88, 51.6], [5.52, 1.95, 50.19], [4.41, 3.88, 47.33], [-0.02, 3.87, 45.93], [5.53, 1.95, 44.53], [4.41, 3.88, 41.68], [-0.02, 3.87, 40.28], [5.53, 1.95, 38.88], [-2.24, 3.91, 36.05], [-0.02, 3.87, 34.68], [5.45, 2.03, 33.22], [4.41, 0.03, 52.99], [6.63, 0.03, 51.6], [2.19, 3.88, 50.19], [4.41, 0.03, 47.33], [6.64, 0.03, 45.93], [2.2, 3.88, 44.53], [4.41, 0.03, 41.68], [6.64, 0.03, 40.28], [2.2, 3.88, 38.88], [4.46, 0.01, 36.05], [6.65, 0.03, 34.67], [2.18, 3.76, 33.23]], "relaxed_positions_A": [[-0.0, 1.92, 7.49], [3.33, 5.76, 7.72], [3.33, 5.76, 9.67], [0.0, 1.92, 10.67], [1.67, 0.96, 11.65], [1.67, 0.96, 13.56], [0.0, 1.92, 13.9], [1.67, 0.96, 15.72], [0.0, 1.92, 16.06], [0.0, 1.92, 17.97], [1.67, 0.96, 18.96], [1.67, 2.88, 19.95], [1.67, 2.88, 21.86], [1.67, 0.96, 22.2], [3.33, 0.0, 24.02], [1.67, 0.96, 24.36], [1.67, 0.96, 26.28], [0.0, 0.0, 27.26], [0.02, 1.95, 28.26], [0.06, 1.94, 30.19], [5.02, 2.84, 30.66], [-1.67, 4.8, 7.49], [4.99, 2.88, 7.72], [5.0, 2.88, 9.67], [-1.67, 4.8, 10.67], [0.0, 3.84, 11.65], [0.0, 3.85, 13.56], [-1.67, 4.81, 13.9], [0.0, 3.85, 15.72], [-1.67, 4.81, 16.06], [-1.67, 4.81, 17.97], [0.0, 3.85, 18.96], [0.0, 5.77, 19.95], [0.0, 5.77, 21.86], [0.0, 3.85, 22.2], [1.67, 2.88, 24.02], [0.0, 3.85, 24.36], [-0.0, 3.85, 26.27], [-1.66, 2.88, 27.25], [-1.66, 4.78, 28.26], [-1.69, 4.76, 30.19], [-0.0, 0.01, 30.45], [3.33, 1.92, 7.49], [-0.0, 5.76, 7.72], [0.0, 5.76, 9.67], [3.33, 1.92, 10.67], [5.0, 0.96, 11.65], [5.0, 0.96, 13.56], [3.33, 1.92, 13.9], [5.0, 0.96, 15.72], [3.33, 1.92, 16.06], [3.33, 1.92, 17.97], [5.0, 0.96, 18.96], [5.0, 2.88, 19.95], [5.0, 2.88, 21.86], [5.0, 0.96, 22.2], [6.66, 0.0, 24.02], [5.0, 0.96, 24.36], [5.0, 0.97, 26.28], [3.32, 0.0, 27.25], [3.33, 1.93, 28.28], [3.33, 1.93, 30.22], [1.69, 2.94, 30.66], [1.66, 4.8, 7.49], [1.66, 2.88, 7.72], [1.67, 2.88, 9.67], [1.67, 4.8, 10.67], [3.33, 3.84, 11.65], [3.33, 3.85, 13.56], [1.67, 4.81, 13.9], [3.33, 3.85, 15.72], [1.67, 4.81, 16.06], [1.67, 4.81, 17.97], [3.33, 3.85, 18.96], [3.33, 5.77, 19.95], [3.33, 5.77, 21.86], [3.33, 3.85, 22.2], [5.0, 2.88, 24.02], [3.33, 3.85, 24.36], [3.32, 3.85, 26.28], [1.67, 2.89, 27.25], [1.63, 4.82, 28.26], [1.63, 4.86, 30.19], [3.26, 0.01, 30.66], [1.08, 1.95, 53.0], [3.3, 1.95, 51.6], [2.19, 0.02, 50.2], [1.08, 1.94, 47.33], [3.31, 1.94, 45.94], [2.2, 0.02, 44.54], [1.08, 1.94, 41.69], [3.31, 1.94, 40.29], [2.2, 0.02, 38.89], [1.09, 1.95, 36.01], [3.32, 1.94, 34.65], [2.48, 0.04, 33.13], [4.41, 3.87, 53.0], [-0.03, 3.87, 51.6], [5.52, 1.94, 50.2], [4.42, 3.87, 47.33], [-0.02, 3.87, 45.94], [5.53, 1.94, 44.54], [4.42, 3.87, 41.69], [-0.02, 3.87, 40.29], [5.53, 1.94, 38.89], [-2.22, 3.86, 36.01], [-0.01, 3.87, 34.63], [5.38, 2.17, 33.13], [4.41, 0.02, 53.0], [6.63, 0.02, 51.6], [2.19, 3.87, 50.2], [4.42, 0.02, 47.33], [6.64, 0.02, 45.94], [2.2, 3.87, 44.54], [4.42, 0.02, 41.69], [6.64, 0.02, 40.29], [2.2, 3.87, 38.89], [4.42, 0.01, 36.01], [6.65, 0.02, 34.58], [2.09, 3.62, 33.13]], "largest_force_eV_per_A": 0.038}, "notes_on_the_results": {"warnings": ["The joined cell has next to no gap in r²SCAN, so the offsets depend on how the states there are filled."]}, "run_times": ["structure search with the learned potential PET-MAD and D3 (120 atoms): 207 s on 16 vCPUs (AMD EPYC).", "r²SCAN+rVV10 potentials and edges of a bulk crystal in our DFT code, 2 runs (3 to 7 atoms): 4 to 5 s each on 16 vCPUs (AMD EPYC).", "HSE06 band edges of a bulk crystal in our DFT code, 2 runs (3 to 7 atoms): 7 to 17 s each on 16 vCPUs (AMD EPYC, Intel Xeon).", "r²SCAN+rVV10 relaxation of a slab in our DFT code, 3 runs (36 to 120 atoms): 32 to 495 s each on 16 vCPUs (AMD EPYC, Intel Xeon).", "r²SCAN+rVV10 single point of a slab in our DFT code, 3 runs (36 to 120 atoms): 24 to 168 s each on 16 vCPUs (AMD EPYC, Intel Xeon)."]}